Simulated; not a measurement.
{"material": "Pm-3m LaSn₃(110) on Im-3 IrSb₃(110)", "family": "metals on semiconductors and insulators", "design": {"substrate": "IrSb3", "film": "LaSn3", "fit": 1}, "method": "One abrupt interface between two stoichiometric slabs in vacuum, at 0 K, with the film strained to the substrate. Indices are on the axes of each space group's standard setting. Each crystal was relaxed beforehand in r²SCAN+rVV10 in VASP. The learned potential PET-MAD ranked its faces and endings, and with D3 chose the arrangement, and but for magnetic metals and some other magnets set the film's thinning and inner displacements and each slab's far face, which DFT holds as they are. r²SCAN+rVV10 in our DFT code (PAW, 480 eV, dipole correction) relaxed up to 6 Å on each side of the interface, and the same atoms of each slab alone, for up to three pairs of endings. The values are those of the pair with the highest work of separation less the cost of its two cuts, which is the potential's less what the bare slabs gain in DFT. A further search with PET-MAD and D3 then tried IrSb₃(110) with further neutral cuts. Its best pair of endings was relaxed in the same way, with its next if that was within 0.5 J/m², unless the potential put them over 1.5 J/m² behind the first search's best. They're ranked against single points of the first search's leading pair on that build. In that ranking the cuts' costs are from the bare slabs' DFT energies. Any lead of under 0.4 J/m² then counts as a tie, as does one against a further pair that rests on the cost of a slab whose two faces are unlike. Band edges are those of the unstrained bulk crystals in HSE06, plus any spin–orbit shift, lined up by the atoms' potentials in each slab's middle, and followed to the interface along any field there. The spin–orbit shifts of IrSb₃ are from r²SCAN in VASP.", "check_against_measurements": {"summary": "The barriers were compared with published measurements on 249 pairs, whatever face was measured and with a pair's two barriers related by its measured gap, and were 0.45 eV off for electrons and 0.53 for holes (root mean square), with the largest misses on wide gaps. Their differences between two substrates under one metal beat predicting none, though for electrons only narrowly without the gaps of over 5 eV, but those between two metals on one substrate didn't: they were 0.44 eV off against 0.38, though 70% of those measured at 0.2 eV or more had the right sign. The works were compared with those of 62 pairs, mostly from liquid drops on ceramics or glass and then raised by 28% (the median by which the solid metals' calculated surface energies exceed their liquids' measured surface tensions), and were 0.76 J/m² too high on average, most of all on nitrides, SiC and diamond, and their differences were worse than predicting none (1.04 against 0.54 J/m²). The dipole is unchecked. Where two metals' barriers were calculated to differ by 0.65 eV or more, the measured difference was typically a third of that, so a ranking of metals is the calculation's, and may not hold in real contacts. The 25 electron barriers that were calculated at 0.6 eV or less, with 1.5 eV or more for holes, were 0.5 eV too low on average. About a fifth of the library was added after this comparison: most of its magnets, ordered alloys and semimetals, every crystal of over 24 atoms, and those with Pr, Nd or a noble gas. Eleven electron barriers with those metals, seven of them Cr's, were then 0.77 eV off, or 0.43 without Cr on BN, which was 2.2 eV too low. Three more were stopped unfinished.", "properties": {"electron barrier": {"bar": "missed, with an error in a change of substrate of 0.63 eV, against a bar of 0.40 and 1.31 for predicting no change", "least_change_taken_as_resolved": "0.65 eV"}, "hole barrier": {"bar": "missed, with an error in a change of substrate of 0.80 eV, against a bar of 0.40 and 1.71 for predicting no change", "least_change_taken_as_resolved": "0.8 eV"}}, "failed": {"a barrier's change between two metals on one substrate": "an error of 0.44 eV, against a bar of 0.40 and 0.38 for predicting no change", "work of separation": "an error in a change of 1.04 J/m², against a bar of 0.45 and 0.54 for predicting no change"}}, "known_limit": "Against measurements of liquid metals on crystals with a gap, this method's works of separation did worse than predicting no change. They are those of ideal, clean faces, and can be many times the measured ones, above all on diamond, SiC and nitrides.", "warnings": ["Nothing tests how far the two crystals would react in time, or whether this interface could be grown. Other faces, endings or oxygen contents can give very different values."], "caution": "Some of these results are doubtful; see the notes after them.", "substrate": {"formula": "IrSb3", "space_group": "Im-3", "lattice_lengths_A": [9.291, 9.291, 9.291], "face": "(110)", "cells_in_the_ending": 1, "outer_planes_before_relaxing": "Sb₃, Ir₂ at 1.2 Å, Sb₃ at 2.3 Å", "on_the_relaxed_bare_face": "each element's outermost atom lies at a depth of 0.0 Å for Sb and 1.3 Å for Ir", "hse06_gap_eV": 0.7, "r2scan_rvv10_gap_without_spin_orbit_coupling_eV": 0.43, "spin_orbit_coupling_included": true, "bare_ionisation_energy_eV": 4.65, "bare_electron_affinity_eV": 3.95}, "film": {"formula": "LaSn3", "space_group": "Pm-3m", "lattice_lengths_A": [4.781, 4.781, 4.781], "face": "(110)", "cells_in_the_ending": 1, "outer_planes_before_relaxing": "Sn, LaSn at 1.7 Å (the cut goes through a plane of Sn₂, and leaves it partly filled, with Sn)", "on_the_relaxed_bare_face": "each element's outermost atom lies at a depth of 0.0 Å for Sn and 1.7 Å for La", "note": "The lattice lengths are the unstrained crystal's, and the bare levels the strained film's.", "bare_work_function_eV": 4.12}, "fit": "2 cells of LaSn₃(110) on 1 of IrSb₃(110), with [1-11] along [1-1-1], in 61.0 Å² and 96 atoms; the film is strained by −2.8% and −2.8% in the plane and +3.2% along its normal", "values": {"electron_barrier_eV": 0.8, "hole_barrier_eV": -0.1, "work_of_separation_J_per_m2": null, "shortest_distance_across_A": 2.59, "interface_dipole_eV": null}, "standard_errors": {"work_of_separation_J_per_m2": null, "electron_barrier_eV": 0.21, "hole_barrier_eV": 0.21, "interface_dipole_eV": null, "shortest_distance_across_A": 0.1}, "definitions": {"electron_barrier_eV": "The substrate's conduction edge less the Fermi level.", "hole_barrier_eV": "The Fermi level less the substrate's valence edge.", "work_of_separation_J_per_m2": "The energy to part the interface into two relaxed slabs, with the film still strained.", "shortest_distance_across_A": "The shortest distance between an atom of the substrate and one of the film.", "interface_dipole_eV": "How far joining raises the film's levels against the substrate's, from where a common vacuum level puts them.", "standard_errors": "Rough allowances for tied endings, a field in a slab, charge in r²SCAN's bands or a semimetal's gap on the k-mesh. They aren't statistical, and leave out the method's own error."}, "search": ["IrSb₃ ends, before relaxing and in one cell of its face, in Sb₃, Ir₂ at 1.2 Å, Sb₃ at 2.3 Å", "LaSn₃ ends, before relaxing and in one cell of its face, in Sn, LaSn at 1.7 Å (the cut goes through a plane of Sn₂, and leaves it partly filled, with Sn)"], "other_endings": null, "bonding": "shortest distance across 2.59 Å (Sn–Ir, the film's atom first); contacts within 1.17 times their covalent radii and 0.7 Å of both atoms' shortest: Sn–Ir 3.3 per nm² at 2.59 Å, Sn–Sb 4.9 per nm² at 2.97–3.24 Å, La–Sb 4.9 per nm² at 3.30–3.35 Å", "structure": {"cell_A": [[8.046, 0.0, 0.0], [-2.682, 7.586, 0.0], [0.0, 0.0, 53.76]], "symbols": "Sb Sb Sb Ir Ir Sb Sb Sb Sb Sb Sb Ir Ir Sb Sb Sb Sb Sb Sb Ir Ir Sb Sb Sb Sb Sb Sb Ir Ir Sb Sb Sb Sb Sb Sb Ir Ir Sb Sb Sb Sb Sb Sb Ir Ir Sb Sb Sb Sb Sb Sb Ir Ir Sb Sb Sb Sb Sb Sb Ir Ir Sb Sb Sb Sn La Sn Sn Sn La Sn Sn Sn La Sn Sn Sn La Sn Sn Sn La Sn Sn Sn La Sn Sn Sn La Sn Sn Sn La Sn Sn", "substrate_atoms": 64, "positions_from_the_learned_potential_A": [[5.4, 0.09, 7.1], [7.07, 2.47, 7.1], [-1.7, 6.89, 8.14], [4.04, 5.74, 8.31], [1.29, 1.86, 8.31], [1.96, 4.3, 8.46], [5.37, 3.64, 9.16], [3.73, 1.31, 9.16], [0.08, 5.63, 10.16], [0.0, 1.79, 10.46], [3.67, 6.99, 10.46], [-1.34, 3.8, 11.45], [1.33, 7.58, 11.45], [5.33, 5.79, 12.45], [1.68, 0.64, 12.45], [5.33, 1.92, 12.67], [0.04, 3.92, 13.67], [1.68, 6.24, 13.67], [3.68, 3.09, 14.68], [1.34, 1.9, 14.73], [4.02, 5.69, 14.73], [7.05, 0.71, 14.78], [-0.04, 7.46, 15.78], [-1.68, 5.14, 15.78], [5.4, 1.87, 16.79], [2.72, 5.59, 17.01], [1.0, 3.16, 17.01], [4.02, -0.0, 18.01], [6.7, 3.79, 18.01], [2.64, 2.0, 19.02], [4.36, 4.43, 19.02], [-0.04, 5.72, 19.24], [5.4, 0.13, 20.24], [7.05, 2.45, 20.24], [-1.68, 6.88, 21.25], [4.02, 5.69, 21.3], [1.34, 1.9, 21.3], [1.68, 4.5, 21.35], [5.33, 3.67, 22.35], [3.68, 1.34, 22.35], [0.04, 5.66, 23.36], [0.04, 1.8, 23.58], [3.68, 6.95, 23.58], [-1.34, 3.79, 24.58], [4.02, -0.0, 24.58], [5.33, 5.79, 25.59], [1.68, 0.64, 25.59], [5.33, 1.92, 25.81], [0.04, 3.92, 26.81], [1.68, 6.24, 26.81], [3.71, 3.07, 27.84], [1.34, 1.9, 27.87], [4.02, 5.69, 27.87], [7.04, 0.71, 27.93], [-0.04, 7.46, 28.87], [-1.68, 5.13, 28.87], [5.43, 1.85, 30.0], [2.72, 5.56, 30.15], [1.03, 3.18, 30.15], [1.3, 7.54, 31.12], [-1.31, 3.85, 31.12], [2.65, 1.95, 32.22], [4.42, 4.44, 32.23], [-0.71, 6.19, 32.22], [0.56, 2.41, 46.66], [0.45, 5.37, 45.07], [3.18, 3.4, 45.61], [5.84, 4.4, 43.37], [0.63, 2.41, 43.66], [3.04, 3.53, 41.75], [0.38, 5.41, 41.77], [0.39, 2.57, 40.08], [5.75, 4.46, 40.09], [0.36, 5.43, 38.38], [3.05, 3.52, 38.37], [5.79, 4.48, 36.52], [0.36, 2.52, 36.76], [2.95, 3.6, 35.03], [0.34, 5.44, 34.85], [-0.29, 2.74, 33.27], [3.24, 6.21, 46.66], [5.81, 1.58, 45.07], [-2.18, 7.19, 45.61], [3.16, 0.61, 43.37], [3.31, 6.2, 43.66], [-2.32, 7.33, 41.75], [5.75, 1.62, 41.77], [3.07, 6.36, 40.08], [3.07, 0.67, 40.09], [5.71, 1.65, 38.46], [-2.31, 7.31, 38.31], [3.06, 0.62, 36.53], [3.11, 6.41, 36.77], [-2.4, 7.37, 34.85], [5.61, 1.71, 35.12], [2.67, 6.94, 33.27]], "relaxed_positions_A": [[5.4, 0.09, 7.1], [7.07, 2.47, 7.1], [-1.7, 6.89, 8.14], [4.04, 5.74, 8.31], [1.29, 1.86, 8.31], [1.96, 4.3, 8.46], [5.37, 3.64, 9.16], [3.73, 1.31, 9.16], [0.08, 5.63, 10.16], [0.0, 1.79, 10.46], [3.67, 6.99, 10.46], [-1.34, 3.8, 11.45], [1.33, 7.58, 11.45], [5.33, 5.79, 12.45], [1.68, 0.64, 12.45], [5.33, 1.92, 12.67], [0.04, 3.92, 13.67], [1.68, 6.24, 13.67], [3.68, 3.09, 14.68], [1.34, 1.9, 14.73], [4.02, 5.69, 14.73], [7.05, 0.71, 14.78], [-0.04, 7.46, 15.78], [-1.68, 5.14, 15.78], [5.4, 1.87, 16.79], [2.72, 5.59, 17.01], [1.0, 3.16, 17.01], [4.02, 0.0, 18.01], [6.7, 3.79, 18.01], [2.64, 2.0, 19.02], [4.36, 4.43, 19.02], [-0.04, 5.72, 19.24], [5.4, 0.13, 20.24], [7.05, 2.45, 20.24], [-1.68, 6.88, 21.25], [4.02, 5.69, 21.3], [1.34, 1.9, 21.3], [1.68, 4.5, 21.35], [5.33, 3.67, 22.35], [3.68, 1.34, 22.35], [0.04, 5.66, 23.36], [0.04, 1.8, 23.58], [3.68, 6.95, 23.58], [-1.34, 3.79, 24.58], [4.02, 0.0, 24.58], [5.33, 5.79, 25.59], [1.68, 0.64, 25.59], [5.33, 1.92, 25.81], [0.04, 3.92, 26.81], [1.68, 6.24, 26.81], [3.67, 3.09, 27.82], [1.33, 1.9, 27.87], [4.01, 5.69, 27.87], [7.03, 0.72, 27.94], [-0.04, 7.46, 28.87], [-1.68, 5.14, 28.87], [5.36, 1.89, 29.95], [2.73, 5.56, 30.17], [1.03, 3.16, 30.17], [1.31, 7.56, 31.12], [-1.33, 3.82, 31.11], [2.65, 1.91, 32.28], [4.45, 4.45, 32.28], [-0.55, 6.07, 32.31], [0.54, 2.44, 46.82], [0.42, 5.39, 45.23], [3.15, 3.43, 45.76], [5.82, 4.42, 43.52], [0.6, 2.43, 43.82], [3.02, 3.56, 41.9], [0.36, 5.43, 41.92], [0.36, 2.59, 40.24], [5.73, 4.49, 40.24], [0.34, 5.45, 38.56], [3.02, 3.55, 38.5], [5.84, 4.49, 36.62], [0.36, 2.51, 36.83], [3.0, 3.57, 35.11], [0.37, 5.43, 35.07], [-0.49, 2.27, 33.01], [3.22, 6.23, 46.82], [5.79, 1.6, 45.23], [-2.21, 7.22, 45.76], [3.13, 0.63, 43.52], [3.28, 6.22, 43.82], [-2.34, 7.35, 41.9], [5.72, 1.64, 41.92], [3.05, 6.38, 40.24], [3.04, 0.69, 40.24], [5.68, 1.67, 38.61], [-2.33, 7.34, 38.4], [3.08, 0.58, 36.61], [3.11, 6.42, 36.84], [-2.35, 7.34, 34.84], [5.66, 1.7, 35.33], [3.02, 7.26, 33.04]], "largest_force_eV_per_A": 0.048}, "notes_on_the_results": {"warnings": ["The Fermi level has reached r²SCAN's own valence band, whose carriers hold it back, so the barriers are less sure. The edges are read just behind the relaxed atoms.", "A negative barrier's size isn't reliable, since the edges were corrected after the charge had settled, and the k-mesh misses the band's extremum. It means that there is little or no barrier, and that the other is about the gap.", "The joined cell has rearranged, moving an atom of Sn in LaSn₃ by 2.9 Å, and another search could end elsewhere.", "Another arrangement ties with the reported one, so its values could have come first.", "A pair of endings that didn't go on to DFT is about as low in the potential, and the standard errors don't allow for it.", "The comparison with measurements was made on an earlier build than this pair's runs, and wasn't repeated on theirs."], "why_null": "Values of work_of_separation_J_per_m2, interface_dipole_eV and other_endings that aren't known to be sound are left out."}, "run_times": ["structure search with the learned potential PET-MAD and D3 (96 atoms): 194 s on 16 vCPUs (AMD EPYC).", "r²SCAN+rVV10 potentials and edges of a bulk crystal in our DFT code (16 atoms): 8 s on 16 vCPUs (AMD EPYC).", "HSE06 band edges of a bulk crystal in our DFT code (16 atoms): 13 s on 16 vCPUs (AMD EPYC).", "r²SCAN+rVV10 relaxation of a slab in our DFT code, 7 runs (32 to 96 atoms): 34 to 237 s each on 16 vCPUs (AMD EPYC).", "r²SCAN+rVV10 single point of a slab in our DFT code, 7 runs (32 to 96 atoms): 18 to 270 s each on 16 vCPUs (AMD EPYC, Intel Xeon).", "structure search with the learned potential PET-MAD and D3 (96 atoms): 171 s on 16 vCPUs (Intel Xeon).", "r²SCAN+rVV10 single point of a slab in our DFT code, 6 runs (64 to 96 atoms): 66 to 309 s each on 16 vCPUs (AMD EPYC).", "r²SCAN+rVV10 single point of a slab in our DFT code, 2 runs (32 atoms): 52 to 60 s each on 8 vCPUs (Intel Xeon).", "potentials and band edges of a bulk crystal in our DFT code, in r²SCAN+rVV10 (16 atoms): 7 s on 16 vCPUs (Intel Xeon).", "r²SCAN+rVV10 relaxation of a slab in our DFT code, 2 runs (96 atoms): 142 to 232 s each on 16 vCPUs (AMD EPYC).", "r²SCAN+rVV10 relaxation of a slab in our DFT code, 3 runs (32 to 64 atoms): 78 to 146 s each on 8 vCPUs (Intel Xeon).", "energies of bare slabs, with their faces cut and relaxed, in the learned potential PET-MAD with D3, 2 runs (64 atoms): 20 to 23 s each on 4 vCPUs (AMD EPYC).", "HSE06 band edges of IrSb₃, at listed points and over the zone, in our DFT code (16 atoms): 13 s on 16 vCPUs (AMD EPYC)."]}